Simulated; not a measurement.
{"film": "amorphous In–Ga–Zn oxide (In:Ga:Zn = 1:3:2)", "defect": "one H in an oxygen vacancy", "series": "Single H atoms in oxygen vacancies in amorphous In–Ga–Zn oxide (In:Ga:Zn = 1:3:2), from site to site", "method": "Plane-wave PAW DFT in our DFT code, at the one k-point (¼, ¼, ¼) and at the film's own fixed lattice. r²SCAN found the structures, with the middle of a smooth cutoff at 330 eV in the searches and then at 540 eV. HSE06, DD-PBE0 and HISS are single points at those structures, at 510 eV. DD-PBE0 has 1/ε∞ = 0.294 of exact exchange, by the film's calculated ε∞, and HISS is a double range-separated hybrid. An even number of electrons was relaxed without spin, and then tested for a lower magnetic state in r²SCAN, but in the hybrids only at saddles with a narrow gap. \"HSE06, relaxed\" is no single point, but has each structure converged again in HSE06. At each charge DFT relaxed starting structures about the site, and for a full shell that stayed there a learned potential proposed more. The lowest form at the site was taken, which needn't be the lowest in the cell. Where hops were searched, it then settled, step by step, into any lower minimum that it reaches with its electrons kept, either over less than 0.2 eV or, if that minimum is no hop away, by a way no higher than its lowest hop. Values are for the settled form unless they say otherwise. Only forms with the H on metal were searched, and a hydroxyl beside trapped electrons may lie lower. Further electrons count as the defect's if a metal within 4.2 Å of the H has a good share of them, so their trap may be a new bond beside it. Some starts at −1 moved metals or an O by 1 to 3 Å to make room for one, and how fast such a form arises is unknown. The learned potential followed up only the first round of those starts, and only where that gave a new or lower form. A hop moves an O or H by over 1.5 Å to another site, or changes what an H is bonded to. It keeps any trapped electrons at every minimum and saddle on its way, and in r²SCAN has a barrier back of at least 0.15 eV. Its barrier is r²SCAN's highest saddle over the start, with no zero-point energy or correction for images. Where it has several, those within 0.1 eV of that one were tested too, and some lower ones, as where its prefactor is large. Its rate adds the waiting time over any of them that lengthens the wait by a quarter or more in some method. An untested one may still be the slowest. A rate is along that one way, and counts no time in any minimum but the start. A hop's end may fall further. A single hop may be undone, so these aren't the activation energies of diffusion. Climbing-image nudged elastic bands (NEBs) ran towards the likeliest neighbouring minima. A saddle was sought at each hump, and any that converged was relaxed down both sides, until saddles, or NEBs with no hump, joined the two ends, or a few rounds had run. The lowest hops found are given, with each sort of end in turn. Rates are from harmonic transition-state theory with quantum modes and no thermal expansion, times Skodje and Truhlar's tunnelling factor for a parabolic barrier. A prefactor is one saddle's rate divided by exp(−barrier/kT), so it includes the zero-point energy, which the barrier leaves out. Every method's rate has r²SCAN's prefactor, in which any other mode within 15 cm⁻¹ of zero counts as 15. The modes are the whole cell's, at the lower cutoff. Structures and charges are r²SCAN's. In, Ga and Zn count as bonded to O within 2.65, 2.35 and 2.5 Å, and to H within 2.45, 2.2 and 2.25. A bond to O is broken or made if it passes that by 0.15 Å on both sides. Coordinates are in Å from the O, the vacant site, the H or the middle of two H.", "film's_making": "The film is modelled by 8 cubic, periodic and stoichiometric cells of 168 atoms, with no surface and no hydrogen of their own. A learned potential cooled each from a melt, at 10 K/ps from 1,900 to 700 K, at no pressure. r²SCAN relaxed the cells to zero pressure, though a cube keeps a shear stress of about 1 GPa, and aged them: it put a vacancy (neutral, and +2) or a proton at each O, or a hydride beside each metal atom, relaxed, undid that and relaxed again, and kept any form that was over 0.04 eV lower with no O–O or metal–metal bond. A wider search can still find lower ones. A sputtered or ALD film isn't made so, and its structure may differ.", "known_errors": "At 34 sites r²SCAN's search was repeated with twice the effort and another seed. Of their 50 lowest barriers, 37 stayed within 0.05 eV. The rest moved by a median of 24%, and three several-fold, mostly as the defect began in another form. At the full cutoff and with opposite finite differences, 12 hops' r²SCAN prefactors moved by 0.08 of a decade (root mean square; 20%), but the harmonic approximation itself wasn't tested. Converged again in cells eight times as large, in r²SCAN at the lower cutoff, 61 barriers moved by 0.10 eV (root mean square; 12% of their mean), and most where the defect rearranges the film widely. Nine more had saddles whose filled level lay over r²SCAN's conduction edge or within 0.3 eV of it, and at least four of those ionised. Even with their electrons kept at the defect, the nine fell by 25% on average (17% in HSE06 at those structures), and two by over 75%. At the same structures, 31 r²SCAN barriers differed in VASP by 0.05 eV (root mean square; 6%). Against the RPA at the same structures, 36 barriers of defects with H were on average 12% lower in r²SCAN, and 7 to 8% in HSE06 and DD-PBE0, while HISS's scattered by 12%. For 24 of bare vacancies, the root mean square difference was 5% in HSE06 and DD-PBE0, 10% in r²SCAN and 14% in HISS.", "lab_check": "We found no measured barrier or rate that is known to be this defect's, so these values are unchecked. Models of films' anneals and transistors' drift that were built on like calculations have missed their tests against measurements.", "cell": {"atoms": "In12 Ga36 Zn24 O96", "side_Å": 12.93, "film's_density_g/cm³": 5.48}, "site": "cell 7, site 104 (Ga2Zn), an O that was chosen at random, apart from its cell's others", "charges": [{"charge": "+1", "start": {"vacant_O_site_in_the_perfect_film": {"its_metals_(and_how_many_O_each_has)": "Ga at 1.84 Å (4 O), Ga at 1.85 Å (4 O), Zn at 1.99 Å (4 O)", "Bader_charge_e": -1.32, "electron's_potential_energy_over_the_mean_at_O_eV": -0.17}, "hydrogen_is": "H on metal", "hydrogen": [{"nearest_O_Å": 2.695, "its_metals": "Ga at 1.67 Å (3 O), Ga at 1.72 Å (3 O)", "Bader_charge_e": -0.46}]}, "search": "36 relaxations at neighbouring places, 26 NEBs and 33 saddles", "hops": [{"hop": "H moves among the metals", "saddles_on_the_way": 4, "H_moves_Å": [2.25], "film's_change": {"furthest_move": "O by 2.53 Å", "move_over_0.5_Å": "8 O, 3 Zn, 1 Ga and 1 In", "bonds_broken": "2 In–O, 1 Ga–O and 4 Zn–O", "bonds_made": "3 In–O, 2 Ga–O and 4 Zn–O"}, "saddle": {"its_unstable_mode_moves_most": "O", "hydrogen": [{"nearest_O_Å": 2.767, "its_metals": "Ga at 1.62 Å (3 O), Zn at 1.82 Å (3 O)", "Bader_charge_e": -0.45}], "moving_O's_metals": "Ga at 1.85 Å (5 O), In at 2.15 Å (6 O), In at 2.20 Å (5 O)", "atoms_within_3.5_Å_of_the_moving_O_xyz": "O 0.00 0.00 0.00; Ga -1.31 -0.57 1.17; In 0.43 -1.42 -1.56; In 0.58 1.77 -1.17; O 1.85 0.14 -1.87; O -0.97 -2.65 -0.64; O -2.79 0.62 0.51; O 1.89 -2.26 -0.02; O -1.20 0.57 2.65; In 2.59 -0.81 1.20; O -0.41 -2.10 2.09; O -1.09 2.89 -0.48; O 2.24 0.95 2.20; Ga 0.48 1.25 3.13; O -0.44 1.76 -2.99", "imaginary_wavenumber_cm⁻¹": 58}, "end": {"hydrogen_is": "H on metal", "hydrogen": [{"nearest_O_Å": 2.47, "its_metals": "Ga at 1.54 Å (3 O)", "Bader_charge_e": -0.38}]}, "end_over_the_start_eV": {"r²SCAN": -0.29, "HSE06": -0.16, "DD-PBE0": -0.08, "HISS": 0.14, "HSE06, relaxed": -0.16}, "barrier's_range_across_methods": {"eV": 0.15, "percent_of_their_mean": 50}, "repeats": [{"method": "Exact exchange with RPA correlation in our DFT code, on r²SCAN's orbitals, with a screening cutoff of 200 eV and at the same k-point and structures. The program warns of so coarse a mesh, but in one InGaZnO₄ cell a 2×2×2 one moved a level and two barriers by under 0.01 eV (about 1% of a barrier)."}], "zero-point_change_eV": -0.06, "other_saddles_that_slow_it": [{"over_r²SCAN's_highest_eV": {"r²SCAN": -0.03, "HSE06": -0.04, "DD-PBE0": -0.05, "HISS": -0.05}, "imaginary_wavenumber_cm⁻¹": 36, "zero-point_change_eV": -0.06, "prefactor_THz": {"100 °C": 34.0, "250 °C": 26.0, "400 °C": 24.0}}], "rates": {"100 °C": {"prefactor_THz": 47.0, "log10_of_the_rate_per_second": {"r²SCAN": 10.1, "HSE06": 9.7, "DD-PBE0": 9.2, "HISS": 8.2, "HSE06, relaxed": 9.9}, "range_in_decades": 1.9, "H's_rate_over_D's": 1.2}, "250 °C": {"prefactor_THz": 37.0, "log10_of_the_rate_per_second": {"r²SCAN": 10.9, "HSE06": 10.6, "DD-PBE0": 10.3, "HISS": 9.6, "HSE06, relaxed": 10.8}, "range_in_decades": 1.4, "H's_rate_over_D's": 1.1}, "400 °C": {"prefactor_THz": 33.0, "log10_of_the_rate_per_second": {"r²SCAN": 11.4, "HSE06": 11.2, "DD-PBE0": 10.9, "HISS": 10.3, "HSE06, relaxed": 11.3}, "range_in_decades": 1.1, "H's_rate_over_D's": 1.1}}, "notes": ["Its rates, and H's over D's (in r²SCAN), count the other saddle given too, while the barrier and the prefactor beside them are those of r²SCAN's highest alone. A height over it is from single points at both saddles, as the search left them, with spin tested only at a narrow gap. Relaxed HSE06 takes HSE06's."]}, {"hop": "from H on metal to a hydroxyl", "saddles_on_the_way": 2, "H_moves_Å": [3.86], "film's_change": {"furthest_move": "Zn by 0.92 Å", "move_over_0.5_Å": "1 Zn and 1 In", "bonds_broken": "2 In–O and 2 Zn–O", "bonds_made": "2 In–O and 1 Zn–O"}, "saddle": {"its_unstable_mode_moves_most": "H", "hydrogen": [{"nearest_O_Å": 1.568, "its_metals": "Ga at 1.78 Å (3 O), Ga at 1.87 Å (3 O)", "Bader_charge_e": -0.16}], "atoms_within_3.5_Å_of_the_moving_H_xyz": "H 0.00 0.00 0.00; O -1.54 0.21 -0.18; Ga 1.03 0.88 -1.16; Ga 1.49 -0.87 0.72; O -0.23 2.06 -1.82; Ga -1.90 1.80 -0.98; Zn -2.53 -0.48 1.26; O 1.41 -0.22 -2.56; O 1.90 -0.06 2.29; O 1.11 -2.66 0.85; O 3.13 -0.78 -0.18; O 2.55 1.85 -0.75; Ga -1.06 2.25 2.10; O -1.69 0.64 2.73; O -1.75 2.96 0.50", "imaginary_wavenumber_cm⁻¹": 919}, "end": {"hydrogen_is": "a hydroxyl", "hydrogen": [{"nearest_O_Å": 0.982, "next_O_Å": 1.84, "between_those_O_Å": 2.76, "nearest_O's_metals": "Ga at 1.87 Å (4 O), Zn at 1.97 Å (4 O)", "Bader_charge_e": 0.62}], "trapped_electrons": {"of_the_highest_filled_level": "Ga with 3 O has 20% (and gains 0.64 e), Ga with 3 O has 18% (and gains 0.57 e)", "closest_of_those_metals": "Ga–Ga at 2.40 Å, against 2.85 in the perfect film"}}, "end_over_the_start_eV": {"r²SCAN": -0.61, "HSE06": -0.7, "DD-PBE0": -0.68, "HISS": -0.65, "HSE06, relaxed": -0.7}, "barrier's_range_across_methods": {"eV": 0.11, "percent_of_their_mean": 11}, "zero-point_change_eV": -0.07, "rates": {"100 °C": {"prefactor_THz": 410.0, "log10_of_the_rate_per_second": {"r²SCAN": 2.2, "HSE06": 2.3, "DD-PBE0": 1.8, "HISS": 0.9, "HSE06, relaxed": 2.4}, "range_in_decades": 1.4, "H's_rate_over_D's": 2.8}, "250 °C": {"prefactor_THz": 210.0, "log10_of_the_rate_per_second": {"r²SCAN": 5.5, "HSE06": 5.6, "DD-PBE0": 5.2, "HISS": 4.6, "HSE06, relaxed": 5.6}, "range_in_decades": 1.0, "H's_rate_over_D's": 2.0}, "400 °C": {"prefactor_THz": 160.0, "log10_of_the_rate_per_second": {"r²SCAN": 7.3, "HSE06": 7.4, "DD-PBE0": 7.1, "HISS": 6.6, "HSE06, relaxed": 7.4}, "range_in_decades": 0.8, "H's_rate_over_D's": 1.7}}}, {"hop": "from H on metal to a hydroxyl", "saddles_on_the_way": 2, "H_moves_Å": [3.47], "film's_change": {"furthest_move": "Zn by 0.93 Å", "move_over_0.5_Å": "1 Zn", "bonds_broken": "2 Zn–O", "bonds_made": "1 Zn–O"}, "saddle": {"its_unstable_mode_moves_most": "H", "hydrogen": [{"nearest_O_Å": 1.555, "its_metals": "Ga at 1.74 Å (3 O), Ga at 1.90 Å (3 O)", "Bader_charge_e": -0.17}], "atoms_within_3.5_Å_of_the_moving_H_xyz": "H 0.00 0.00 0.00; O 0.07 1.32 0.82; Ga 0.27 0.18 -1.71; Ga 0.98 -1.63 0.12; O 1.42 -0.98 1.73; Ga -1.66 1.55 1.26; Zn 1.78 1.02 1.61; O 1.86 1.10 -1.56; O -1.11 1.18 -2.46; O -2.37 -0.04 1.94; O 2.53 -1.51 -0.90; O 0.54 -1.02 -3.08; O 0.44 -3.38 0.07; O -2.50 2.31 -0.25", "imaginary_wavenumber_cm⁻¹": 1063}, "end": {"hydrogen_is": "a hydroxyl", "hydrogen": [{"nearest_O_Å": 0.976, "next_O_Å": 2.12, "between_those_O_Å": 3.08, "nearest_O's_metals": "Ga at 1.91 Å (4 O), Zn at 2.01 Å (4 O), In at 2.61 Å (5 O)", "Bader_charge_e": 0.61}], "trapped_electrons": {"of_the_highest_filled_level": "Ga with 3 O has 20% (and gains 0.65 e), Ga with 3 O has 18% (and gains 0.57 e)", "closest_of_those_metals": "Ga–Ga at 2.39 Å, against 2.85 in the perfect film"}}, "end_over_the_start_eV": {"r²SCAN": -0.75, "HSE06": -0.83, "DD-PBE0": -0.82, "HISS": -0.82, "HSE06, relaxed": -0.83}, "barrier_eV": {"r²SCAN": 1.12, "HSE06": 1.12, "DD-PBE0": 1.16, "HISS": 1.22, "HSE06, relaxed": 1.12}, "barrier's_range_across_methods": {"eV": 0.1, "percent_of_their_mean": 8}, "zero-point_change_eV": -0.05, "rates": {"100 °C": {"prefactor_THz": 28.0, "log10_of_the_rate_per_second": {"r²SCAN": -1.7, "HSE06": -1.7, "DD-PBE0": -2.2, "HISS": -3.0, "HSE06, relaxed": -1.7}, "range_in_decades": 1.3, "H's_rate_over_D's": 2.9}, "250 °C": {"prefactor_THz": 14.0, "log10_of_the_rate_per_second": {"r²SCAN": 2.3, "HSE06": 2.3, "DD-PBE0": 2.0, "HISS": 1.4, "HSE06, relaxed": 2.3}, "range_in_decades": 0.9, "H's_rate_over_D's": 2.0}, "400 °C": {"prefactor_THz": 10.0, "log10_of_the_rate_per_second": {"r²SCAN": 4.6, "HSE06": 4.6, "DD-PBE0": 4.4, "HISS": 3.9, "HSE06, relaxed": 4.6}, "range_in_decades": 0.7, "H's_rate_over_D's": 1.7}}}]}], "note_on_the_runs": "A run of rough relaxations has up to four, with the time of all and the steps of the longest.", "run_times": ["rough r²SCAN relaxations of a search, in our DFT code, 9 runs (168 atoms): 286 to 661 s each on 8 vCPUs (AMD EPYC).", "rough r²SCAN bands, with their saddles and descents, in our DFT code, 26 runs (168 atoms): 96 to 2,088 s each on 8 vCPUs (AMD EPYC).", "r²SCAN saddle search and single point, in our DFT code, 3 runs (168 atoms): 287 to 333 s each on 8 vCPUs (AMD EPYC).", "single points in HSE06, DD-PBE0, HISS, with the search for lower states, in our DFT code, 6 runs (168 atoms): 38 to 50 s each on one H200.", "HSE06 saddle search and single point, in our DFT code, 3 runs (168 atoms): 36 to 45 s each on one H200.", "r²SCAN relaxation and single point, in our DFT code, 3 runs (168 atoms): 295 to 330 s each on 8 vCPUs (AMD EPYC).", "HSE06 relaxation and single point, in our DFT code, 3 runs (168 atoms): 25 to 31 s each on one H200.", "the whole cell's rough r²SCAN force constants, by finite differences, in our DFT code, 2 runs (168 atoms): 182 to 187 s each on one H100.", "the whole cell's rough r²SCAN force constants, by finite differences, in our DFT code, 3 runs (168 atoms): 169 to 181 s each on one H200.", "single point with r²SCAN, then the RPA, in our DFT code, 2 runs (168 atoms): 85 to 93 s each on one H200.", "single points in r²SCAN, HSE06, DD-PBE0, HISS, with the search for lower states, in our DFT code, 2 runs (168 atoms): 45 to 56 s each on one H100."]}